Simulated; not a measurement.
{"subject": "Diffusion of the O vacancy, at charge 0, along the (10-14) twin boundary of Al2O3 (corundum)", "series": ["Vacancies, alone or with a guest, diffusing along the (10-14) twin boundary of Al2O3 (corundum), in which the moving element or its charge changes", "Diffusion of the O vacancy, at charge 0, along grain boundaries of Al2O3 (corundum), in which the boundary changes"], "method": "Plane-wave PAW r²SCAN, at a cutoff of 540 eV, with no spin–orbit coupling, zero-point energy, tunnelling or entropy. The periodic cell has 240 sites and one defect, 8.5 Å from its images. Its size is fixed, as are the atoms at its second boundary, 15.6 Å away. The perfect crystal's cell has 270 sites, and meshes that are about as dense. A learned potential proposed the defect's forms and the hops between them, some of several atoms at once, within about 4.5 Å of the boundary. An optimiser of ours then relaxed on r²SCAN's forces the forms that might be lowest, and the forms and saddles of the lowest routes, aiming at 0.03 eV/Å, on 3 k-points and with a Gaussian smearing of 0.01 eV. Those runs had no spin. Hops in which atoms pass from site to site in a ring round the cell were left out. Each relaxed hop was traced from end to end, in steps that move no atom by more than about 0.7 Å, so a short one may have no points but its ends and its top. No frequencies were calculated. Each energy is a single point on 3 k-points, with a search for lower electronic states, extrapolated from a smearing of 0.01 eV. In the hybrids that search is the program's lighter one. The other methods are such single points on r²SCAN's deciding structures, on 3 k-points, scaled to their own volume of Al2O3: HSE06 (510 eV, lengths × 0.9986), DD-PBE0 (510 eV, lengths × 0.9956) and PBEsol (510 eV, lengths × 1.0026). Lengths, charges and moments are r²SCAN's. DD-PBE0 is a dielectric-dependent hybrid, whose share of exact exchange, 0.322, is one over r²SCAN's electronic permittivity of the host. Levels are means over the k-points, counted from the perfect crystal's valence edge. One with little share near the defect is the host's. A route is a chain of hops that carries the defect on without end, at least partly along the named direction, and its migration barrier is its highest point over that defect's lowest form. Of the host's atoms only O was sent from site to site, so forms and routes with antisites weren't sought, though any that turned up count. They could raise or lower the barrier. The clean boundary has the crystal's composition, and a strongly bound defect may mean that a real one doesn't. Each migration barrier counts from the lowest state in its own cell, so where the boundary binds the mover it can have a higher one than the crystal and still carry more.", "known_errors": "In random cases with a gap, a second search, twice as hard and on another potential, changed the easiest direction's value by 0.14 eV on average (10% of the mean value), and by over 0.1 eV in 2 of 12, and the other direction's by 0.05 eV on average (3% of the mean value), and by over 0.1 eV in 1 of 10. In tests, mostly of metals' grain boundaries, a new search in a cell of about twice the area changed the easiest direction's value by 0.15 eV on average (8% of the mean value), and by over 0.1 eV in 7 of 12, and the other direction's by 0.13 eV on average (6% of the mean value), and by over 0.1 eV in 3 of 11. One ordered boundary or interface at 0 K isn't a real one, which is more disordered and has many routes.", "lab_check": "This sort missed its lab check, of migration barriers in oxides. The mean error of r²SCAN was 2.69 eV for 6 measured activation energies, none in HfO₂ (75% of their size, with all of ours too low). Differences between movers in one oxide were off by 2.33 eV, or 166% of their measured size. A measured one can include the cost of forming the defect, which a migration barrier doesn't.", "clean_boundary": {"method": "r²SCAN", "crystal": "corundum", "disorientation_deg": 94.29, "energy_J_m2": 1.953, "excess_volume_A": 0.11, "roomiest_hole_radius_A": 1.94, "roomiest_hole_radius_in_the_bulk_A": 1.93, "repeat_in_coincidence_cells": 1, "found_by": "A search of 707 trials on interatomic potentials, ranked by the learned PET-MAD, varied the grains' slide, the boundary's number of atoms and its repeat, at the crystal's composition. r²SCAN relaxed the lowest candidates, and this is the lowest of those that ended soundly, or the simplest that ties with it.", "electron's_potential_in_the_upper_grain_over_the_lower_eV": 0.24}, "gap_of_the_perfect_crystal_eV": {"r²SCAN": 7.15, "HSE06": 8.17, "DD-PBE0": 9.82, "PBEsol": 6.04}, "doubts": ["Some of these results are doubtful; see the notes after them."], "in_the_perfect_crystal": [{"defect": "the O vacancy", "searched": {"PET-MAD": {"starts": 5, "forms": 2, "paths": 30}, "r²SCAN": {"forms": 2, "paths": 1, "further_tops_looked_at": 1}}, "forms": [{"form": "A", "emptiest_O_site_before_it_was_emptied": {"neighbours_A": {"Al": [1.86, 1.86, 1.97, 1.97]}, "next_atom_beyond_those_A": 2.53, "Voronoi_volume_A3": 9.4}, "nearest_atom_to_that_site_now_A": 1.76, "levels": {"r²SCAN": {"highest_filled": {"eV": 2.63, "share_near_the_defect": 0.94}, "lowest_empty": {"eV": 7.58, "share_near_the_defect": 0.29}}, "HSE06": {"highest_filled": {"eV": 3.02, "share_near_the_defect": 0.94}, "lowest_empty": {"eV": 8.61, "share_near_the_defect": 0.27}}}, "over_the_lowest_form_eV": {"r²SCAN": 0.0}}, {"form": "B", "emptiest_O_site_before_it_was_emptied": {"neighbours_A": {"Al": [1.86, 1.86, 1.97, 1.97]}, "next_atom_beyond_those_A": 2.53, "Voronoi_volume_A3": 9.4}, "nearest_atom_to_that_site_now_A": 1.76, "levels": {"r²SCAN": {"highest_filled": {"eV": 2.63, "share_near_the_defect": 0.94}, "lowest_empty": {"eV": 7.58, "share_near_the_defect": 0.29}}, "HSE06": {"highest_filled": {"eV": 3.02, "share_near_the_defect": 0.94}, "lowest_empty": {"eV": 8.61, "share_near_the_defect": 0.27}}}, "over_the_lowest_form_eV": {"r²SCAN": 0.0}}], "main_hops": [{"hop": 1, "between_forms": ["B", "B"], "atoms_that_move_A": [["O", 2.71]], "O_at_the_top": {"neighbours_A": {"Al": [1.76, 2.02, 2.07]}, "next_atom_beyond_those_A": 2.3, "Voronoi_volume_A3": 9.8, "Bader_charge_e": -2.02, "moment_muB": -0.01}, "levels": {"r²SCAN": {"highest_filled": {"eV": 4.11, "share_near_the_defect": 0.94}, "lowest_empty": {"eV": 6.09, "share_near_the_defect": 0.92}}, "HSE06": {"highest_filled": {"eV": 4.68, "share_near_the_defect": 0.94}, "lowest_empty": {"eV": 6.95, "share_near_the_defect": 0.92}}}, "top_over_its_two_ends_eV": {"r²SCAN": [4.63, 4.63]}, "top_over_the_lowest_form_eV": {"r²SCAN": 4.63}}], "lowest_route_in_any_direction": {"hops_in_a_repeat": 2, "repeat_A": 5.13, "highest_hop": 1, "migration_barrier_eV": {"r²SCAN": 4.63, "HSE06": 4.75, "DD-PBE0": 4.92, "PBEsol": 4.15}}}], "at_the_boundary": [{"defect": "the O vacancy", "searched": {"PET-MAD": {"starts": 42, "forms": 14, "paths": 209}, "r²SCAN": {"forms": 13, "paths": 3, "further_tops_looked_at": 44}}, "forms": [{"form": "A", "emptiest_O_site_before_it_was_emptied": {"height_A": 0.83, "neighbours_A": {"Al": [1.82, 1.82, 1.83, 2.01]}, "next_atom_beyond_those_A": 2.29, "Voronoi_volume_A3": 8.5}, "nearest_atom_to_that_site_now_A": 1.6, "levels": {"r²SCAN": {"highest_filled": {"eV": 2.98, "share_near_the_defect": 0.92}, "lowest_empty": {"eV": 6.68, "share_near_the_defect": 0.45}}, "HSE06": {"highest_filled": {"eV": 3.32, "share_near_the_defect": 0.93}, "lowest_empty": {"eV": 7.66, "share_near_the_defect": 0.45}}}, "over_the_lowest_form_eV": {"r²SCAN": 0.0}}, {"form": "B", "emptiest_O_site_before_it_was_emptied": {"height_A": 1.3, "neighbours_A": {"Al": [1.83, 1.87, 1.96, 2.13], "O": [2.29]}, "next_atom_beyond_those_A": 2.49, "Voronoi_volume_A3": 9.5}, "nearest_atom_to_that_site_now_A": 1.7, "levels": {"r²SCAN": {"highest_filled": {"eV": 3.52, "share_near_the_defect": 0.92}, "lowest_empty": {"eV": 6.61, "share_near_the_defect": 0.5}}}, "over_the_lowest_form_eV": {"r²SCAN": 0.27}}, {"form": "C", "emptiest_O_site_before_it_was_emptied": {"height_A": 1.3, "neighbours_A": {"Al": [1.83, 1.87, 1.96, 2.13], "O": [2.29]}, "next_atom_beyond_those_A": 2.49, "Voronoi_volume_A3": 9.5}, "nearest_atom_to_that_site_now_A": 1.59, "host_atoms_well_off_their_sites": 7, "levels": {"r²SCAN": {"highest_filled": {"eV": 3.04, "share_near_the_defect": 0.82}, "lowest_empty": {"eV": 6.78, "share_near_the_defect": 0.27}}}, "over_the_lowest_form_eV": {"r²SCAN": 0.37}}, {"form": "D", "emptiest_O_site_before_it_was_emptied": {"height_A": 0.4, "neighbours_A": {"Al": [1.83, 1.91, 1.95, 2.03]}, "next_atom_beyond_those_A": 2.43, "Voronoi_volume_A3": 9.4}, "nearest_atom_to_that_site_now_A": 1.67, "levels": {"r²SCAN": {"highest_filled": {"eV": 2.72, "share_near_the_defect": 0.93}, "lowest_empty": {"eV": 6.41, "share_near_the_defect": 0.82}}}, "over_the_lowest_form_eV": {"r²SCAN": 0.42}}, {"form": "E", "emptiest_O_site_before_it_was_emptied": {"height_A": 0.83, "neighbours_A": {"Al": [1.82, 1.82, 1.83, 2.01]}, "next_atom_beyond_those_A": 2.29, "Voronoi_volume_A3": 8.5}, "nearest_atom_to_that_site_now_A": 1.53, "host_atoms_well_off_their_sites": 7, "levels": {"r²SCAN": {"highest_filled": {"eV": 3.42, "share_near_the_defect": 0.82}, "lowest_empty": {"eV": 6.49, "share_near_the_defect": 0.2}}}, "over_the_lowest_form_eV": {"r²SCAN": 0.57}}, {"form": "F", "emptiest_O_site_before_it_was_emptied": {"height_A": 1.94, "neighbours_A": {"Al": [1.86, 1.88, 1.99, 2.01]}, "next_atom_beyond_those_A": 2.43, "Voronoi_volume_A3": 9.7}, "nearest_atom_to_that_site_now_A": 1.7, "levels": {"r²SCAN": {"highest_filled": {"eV": 2.89, "share_near_the_defect": 0.91}, "lowest_empty": {"eV": 6.63, "share_near_the_defect": 0.5}}}, "over_the_lowest_form_eV": {"r²SCAN": 0.66}}, {"form": "G", "emptiest_O_site_before_it_was_emptied": {"height_A": 2.25, "neighbours_A": {"Al": [1.84, 1.85, 1.97, 1.98]}, "next_atom_beyond_those_A": 2.44, "Voronoi_volume_A3": 9.3}, "nearest_atom_to_that_site_now_A": 1.64, "levels": {"r²SCAN": {"highest_filled": {"eV": 2.54, "share_near_the_defect": 0.93}, "lowest_empty": {"eV": 6.8, "share_near_the_defect": 0.21}}}, "over_the_lowest_form_eV": {"r²SCAN": 0.72}}, {"form": "H", "emptiest_O_site_before_it_was_emptied": {"height_A": 3.97, "neighbours_A": {"Al": [1.82, 1.87, 1.97, 1.98]}, "next_atom_beyond_those_A": 2.51, "Voronoi_volume_A3": 9.3}, "nearest_atom_to_that_site_now_A": 1.72, "levels": {"r²SCAN": {"highest_filled": {"eV": 2.42, "share_near_the_defect": 0.93}, "lowest_empty": {"eV": 6.77, "share_near_the_defect": 0.3}}}, "over_the_lowest_form_eV": {"r²SCAN": 0.74}}], "main_hops": [], "lowest_route_along_[-12-10]": "None was finished.", "lowest_route_along_[-2021]": "None was finished."}], "no_result": "These searches give no migration barrier along the boundary.", "notes_on_the_results": {"doubts": ["For the O vacancy, in the perfect crystal: the final single point at its highest point in any direction is magnetic, which lowers it by 0.12 eV in r²SCAN, and it wasn't relaxed in that state."]}, "run_times": ["search for forms and paths on the learned potential PET-MAD, 2 runs (239 atoms): 122 to 2,043 s each on 16 vCPUs (AMD EPYC).", "r²SCAN relaxations of forms, paths and saddles in the DFT code, 61 runs (239 to 269 atoms): 83 to 13,590 s each on 8 vCPUs (AMD EPYC, AMD EPYC 9755, Intel Xeon, Intel Xeon 6975P-C).", "search for forms and paths on the learned potential PET-MAD, 19 runs (239 to 269 atoms): 2 to 6,576 s each on 8 vCPUs (AMD EPYC, Intel Xeon).", "r²SCAN relaxations of forms, paths and saddles in the DFT code, 2 runs (239 atoms): 4,324 to 5,906 s each on 32 vCPUs (AMD EPYC 9755, Intel Xeon 6975P-C).", "r²SCAN single point, with a search for lower electronic states, in the DFT code, 13 runs (239 to 270 atoms): 257 to 2,380 s each on 8 vCPUs (AMD EPYC, AMD EPYC 9755, Intel Xeon).", "HSE06 stresses of the perfect crystal, for its lattice, in the DFT code (10 atoms): 20 s on 16 vCPUs (AMD EPYC).", "HSE06 single point, with a search for lower electronic states, in the DFT code (239 atoms): 32 s on one H100.", "r²SCAN electronic permittivity of the perfect crystal (10 atoms): 19 s on 16 vCPUs (AMD EPYC).", "DD-PBE0 stresses of the perfect crystal, for its lattice, in the DFT code (10 atoms): 20 s on 16 vCPUs (AMD EPYC).", "DD-PBE0 single point, with a search for lower electronic states, in the DFT code (239 atoms): 40 s on one H100.", "PBEsol stresses of the perfect crystal, for its lattice, in the DFT code (10 atoms): 5 s on 16 vCPUs (AMD EPYC).", "PBEsol single point, with a search for lower electronic states, in the DFT code, 6 runs (239 to 270 atoms): 167 to 332 s each on 8 vCPUs (AMD EPYC, AMD EPYC 9755).", "HSE06 single point, with a search for lower electronic states, in the DFT code, 5 runs (240 to 270 atoms): 25 to 61 s each on one H200.", "DD-PBE0 single point, with a search for lower electronic states, in the DFT code, 5 runs (240 to 270 atoms): 35 to 78 s each on one H200.", "r²SCAN band edges of the perfect crystal (10 atoms): 4 s on 16 vCPUs (AMD EPYC).", "HSE06 band edges of the perfect crystal (10 atoms): 11 s on 16 vCPUs (AMD EPYC).", "DD-PBE0 band edges of the perfect crystal (10 atoms): 11 s on 16 vCPUs (AMD EPYC).", "PBEsol band edges of the perfect crystal (10 atoms): 4 s on 16 vCPUs (AMD EPYC)."]}